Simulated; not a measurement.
{"property": "ideal shear strength", "host": "TaSi2", "host_structure": "C40", "load": "shear on (0 0 0 1) along [-1 2 -1 0]", "series": ["Ideal strengths of C40 TaSi2", "The ideal strength of C40 crystals in shear on (0 0 0 1) along [-1 2 -1 0]"], "definition": "The crystal's (0 0 0 1) planes, whose normal is z, are sheared evenly towards [-1 2 -1 0], which is x, with its atoms and the other five stresses relaxed. The ideal strength is the first peak of the true stress against the engineering strain, along a path that keeps the cell's periodicity and the symmetry that the load leaves. It is an upper bound for a crystal with no defects, and real ones usually fail far below it.", "method": "r²SCAN, PBEsol and RPBE each relaxed the crystal and followed its own path, in VASP 6.6.1 (a patched build), in a cell of 9 atoms with 972 k-points and Methfessel–Paxton smearing of 0.2 eV. All values are from plane waves to 600 eV and the PAW datasets Ta_sv_GW and Si. Stresses were corrected for the basis's Pulay stress. An optimiser of ours relaxed whatever the load's symmetry leaves free, until what was left should change the stress by about 1% or 0.02 GPa, though a point, even the peak, can be some 6% high where the crystal is about to give way. The highest point was then nudged, within that symmetry, and relaxed again more tightly. A fall of under 2% or 0.12 GPa isn't counted as a peak. The peak is the highest calculated point, so its strain can be off by half a step, and its stress can be about 2% low. The runs had no spin, and at the highest stress a start from parallel moments found no lower state. r²SCAN's path was tested near its highest stress, and further back if it was unstable there. The test took the phonons by finite displacements (Phonopy), at Γ alone, and long waves in every direction from the elastic constants under that stress. It misses instabilities at other wavevectors, and any that has healed by that strain. Wavevectors are in the conventional cell's reciprocal vectors. There is no spin–orbit coupling, zero-point motion or temperature.", "known_errors": "On the cases calculated so far, the main method missed its check against published measurements, most of them taken from abstracts or at second hand: a crystal's lowest limit in shear differed from the stress at an indenter's first pop-in by 38% (1.9 GPa) at the median of 22 crystals, and was the higher in 12, and the order was right in 83% of the pairs whose measurements differ by over 30%. In a sample of cases, a finer k-mesh with less smearing moved most peaks by under 1%, but several metals' by up to 7%. Where a curve pauses, the mesh can also decide whether that pause counts as the first peak, and so change the value severalfold. Single points in a second code, our DFT code, on the same structures gave most peak stresses within 2%, and all over 1 GPa within 6%. A metal's first slope is less certain than its peak. ", "peak_stress_GPa": {"r2SCAN": 22.6, "PBEsol": 20.9, "RPBE": 19.4}, "agreement": "The methods span 3.2 GPa, or 15% of their mean size.", "strain_at_the_peak_percent": {"r2SCAN": 20.5, "PBEsol": 19.2, "RPBE": 19.2}, "how_the_path_ends": {"r2SCAN, PBEsol and RPBE": "The stress passes through a smooth peak."}, "earlier_instability": "In r²SCAN no tested phonon or long wave is clearly unstable at a strain of 20.0%, where the stress is 100% of its highest.", "peak_stress_over_modulus_under_this_load_r2SCAN": 0.15, "unstrained_crystal": {"space_group": "P6_222 (180)", "conventional_cell_to_which_the_indices_refer": {"r2SCAN": {"a_ang": 4.777, "c_ang": 6.555, "gamma": 120.0}, "PBEsol": {"a_ang": 4.762, "c_ang": 6.559, "gamma": 120.0}, "RPBE": {"a_ang": 4.826, "c_ang": 6.623, "gamma": 120.0}}, "modulus_under_this_load_from_the_elastic_constants_r2SCAN_GPa": 151, "the_same_from_a_parabola_through_the_path's_first_three_points_r2SCAN_GPa": 151, "structure_r2SCAN": {"cell_ang": [[-2.389, -4.137, 0.0], [4.777, 0.0, 0.0], [0.0, 0.0, 6.555]], "atoms_ang": ["Ta -1.194 -2.069 3.278", "Ta 2.389 0.000 1.093", "Ta 1.194 -2.069 5.463", "Si 1.134 -0.655 3.278", "Si 2.389 -2.828 1.093", "Si 3.643 -0.655 5.463", "Si 1.255 -3.483 3.278", "Si 0.000 -1.310 1.093", "Si -1.255 -3.483 5.463"]}}, "path_r2SCAN": {"columns": ["strain_percent", "stress_GPa", "energy_meV_per_atom", "volume_change_percent", "strain_along_z_percent", "the_Si–Si_bond_that_stretches_most_ang"], "rows": ["0.0 | 0.0 | 0.0 | 0.0 | 0.0 | 2.547", "1.4 | 2.11 | 1.3 | 0.0 | 0.0 | 2.557", "3.5 | 5.24 | 8.3 | 0.0 | 0.1 | 2.573", "7.0 | 10.3 | 32.7 | 0.1 | 0.3 | 2.605", "10.5 | 14.9 | 72.5 | 0.2 | 0.6 | 2.644", "14.0 | 18.8 | 125.6 | 0.5 | 1.1 | 2.69", "17.5 | 21.4 | 188.9 | 0.8 | 1.7 | 2.748", "20.0 | 22.6 | 237.7 | 1.1 | 2.2 | 2.785", "20.5 | 22.6 | 248.3 | 1.2 | 2.3 | 2.79", "21.0 | 22.5 | 257.9 | 1.2 | 2.4 | 2.792", "21.4 | 22.4 | 266.6 | 1.3 | 2.5 | 2.798", "21.9 | 21.3 | 274.4 | 1.4 | 2.4 | 2.787", "22.8 | 9.34 | 283.1 | 1.8 | 1.7 | 2.673", "24.5 | 7.12 | 295.0 | 2.3 | 1.9 | 2.645"]}, "tests_of_stability_r2SCAN": {"columns": ["strain_percent", "lowest_phonon", "stiffness_of_the_softest_long_wave_GPa"], "rows": ["20.0 | 1.98 THz at Γ | 19.6"]}, "path_PBEsol_strain_percent_and_stress_GPa": "0.0 0.0; 1.4 1.97; 3.5 4.89; 7.0 9.62; 10.5 14.0; 14.0 17.6; 17.5 20.1; 19.2 20.9; 21.0 20.8; 24.5 7.6", "path_RPBE_strain_percent_and_stress_GPa": "0.0 0.0; 1.4 1.86; 3.5 4.62; 7.0 9.05; 10.5 13.1; 14.0 16.4; 17.5 18.7; 19.2 19.4; 21.0 19.2; 24.5 6.43", "at_the_highest_stress_r2SCAN": {"space_group": "C2 (5)", "stresses_xx_yy_zz_yz_xz_xy_GPa_tension_positive": [-0.02, 0.01, 0.02, 0.0, 22.6, 0.0], "bonds_in_the_cell_with_their_lengths_unstrained_and_here_ang": ["2 Si–Si: 2.55 to 2.79", "2 Ta–Si: 2.60 to 2.80", "2 Ta–Si: 2.60 to 2.75", "2 Ta–Si: 2.60 to 2.72", "2 Ta–Si: 2.60 to 2.71", "2 Si–Si: 2.55 to 2.64", "2 Si–Si: 2.62 to 2.71", "12 more sets", "2 Ta–Si: 2.83 to 2.76", "2 Si–Si: 2.83 to 2.75", "2 Ta–Si: 2.60 to 2.52"], "new_neighbours_ang": ["1 Si–Si: 2.76", "1 Si–Si: 2.87", "1 Ta–Ta: 2.90"], "structure": {"cell_ang": [[-2.381, -4.104, 0.0], [4.763, 0.0, 0.0], [1.344, 0.0, 6.708]], "atoms_ang": ["Ta -0.614 -2.110 3.311", "Ta 2.605 0.090 1.118", "Ta 2.407 -2.110 5.632", "Si 1.762 -0.726 3.398", "Si 2.605 -2.697 1.118", "Si 4.793 -0.726 5.546", "Si 1.804 -3.471 3.360", "Si 0.224 -1.196 1.118", "Si -0.012 -3.471 5.584"]}}, "run_times": ["r²SCAN relaxation of the crystal, in VASP (9 atoms): 604 s on 32 vCPUs (AMD EPYC).", "r²SCAN relaxations along the path, in VASP, 5 runs (9 atoms): 463 to 1,661 s each on 32 vCPUs (AMD EPYC).", "r²SCAN single point at the peak, and a trial of moments, in VASP (9 atoms): 551 s on 32 vCPUs (AMD EPYC).", "r²SCAN phonons and stiffness of the unstrained crystal, in VASP (36 atoms): 4,470 s on 32 vCPUs (AMD EPYC).", "r²SCAN phonons and stiffness of the strained crystal, in VASP (9 atoms): 3,982 s on 32 vCPUs (AMD EPYC).", "PBEsol relaxation of the crystal, in VASP (9 atoms): 117 s on 32 vCPUs (AMD EPYC).", "PBEsol relaxations along the path, in VASP, 2 runs (9 atoms): 204 to 1,485 s each on 32 vCPUs (AMD EPYC).", "RPBE relaxation of the crystal, in VASP (9 atoms): 113 s on 32 vCPUs (Intel Xeon).", "RPBE relaxations along the path, in VASP, 2 runs (9 atoms): 254 to 1,214 s each on 32 vCPUs (AMD EPYC)."]}